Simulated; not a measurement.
{"formula": "Li2PtAl2", "space_group": "R-3m", "property": "plasma frequency and Fermi velocity", "method": {"name": "r²SCAN", "program": "The DFT code and BoltzTraP2 26.3.1", "known_error": "In our tests on 28 metals, its plasma frequencies missed the measured ones by 13% in the median and were mostly too high, most of all in the magnets Fe and FeSn, at 1.7 and 2.6 times the measured."}, "notes": ["BoltzTraP2 interpolated the bands from 299 irreducible k-points. The sums over the Fermi surface are at 300 K, without spin–orbit coupling. The plasma frequency is Drude's, unscreened. All electrons are taken to have one mean free path λ, which isn't calculated. Correlations that make electrons heavier are left out."], "values": {"plasma_frequency_eV": 6.9, "rms_fermi_velocity_1e5_m_per_s": 10.4, "resistivity_times_mean_free_path_1e-16_ohm_m2": 10.9, "lowest_plasma_frequency_eV": 5.42, "highest_plasma_frequency_eV": 7.52, "resistivity_times_mean_free_path_along_best_axis_1e-16_ohm_m2": 9.23, "resistivity_times_mean_free_path_along_worst_axis_1e-16_ohm_m2": 16.8}, "structure": {"cell": {"a": 4.263, "c": 13.635}, "sites": [["Li", "6c", 0, 0, 0.1928], ["Pt", "3a", 0, 0, 0], ["Al", "6c", 0, 0, 0.3892]], "relaxed_in": "r²SCAN", "starting_structure": "a guess, made by putting other elements into another crystal's structure, and relaxing or resizing it with learned potentials"}, "ground_state": {"method": "r²SCAN", "program": "dft", "energy_above_hull_meV_per_atom": 0, "magnetic_order": "none"}, "notes_on_the_results": {"notes": ["The plasma frequency is 7.52 eV in the ab plane and 5.42 along c, with a root mean square of 6.90. On their own k-mesh, these sums have 0.24 states per eV and atom at the Fermi level.", "The resistivity times λ is 9.23 × 10⁻¹⁶ Ω m² in the ab plane and 16.8 along c, with a harmonic mean of 10.9."]}, "run_times": {"this_property": ["r²SCAN single point with band energies, 3 runs (5 atoms, 675 k-points): from 4 s (bands at 299 k-points) to 13 s (bands at 146 k-points) on 4 vCPUs, summing to 26 s.", "BoltzTraP2, band interpolation and Boltzmann transport, 2 runs (5 atoms, 3 bands): 7 s (146 irreducible k-points) and 8 s (299 irreducible k-points) on 4 vCPUs (AMD EPYC).", "Together these used 2.7 vCPU-minutes."]}}